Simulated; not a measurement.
{"formula": "Nb12IrPt3", "space_group": "Pmmm", "property": "plasma frequency and Fermi velocity", "method": {"name": "r²SCAN", "program": "The DFT code and BoltzTraP2 26.3.1", "known_error": "In our tests on 28 metals, its plasma frequencies missed the measured ones by 13% in the median and were mostly too high, most of all in the magnets Fe and FeSn, at 1.7 and 2.6 times the measured."}, "notes": ["BoltzTraP2 interpolated the bands from 6318 irreducible k-points. The sums over the Fermi surface are at 300 K, without spin–orbit coupling. The plasma frequency is Drude's, unscreened. All electrons are taken to have one mean free path λ, which isn't calculated. Correlations that make electrons heavier are left out."], "structure": {"cell": {"a": 5.168, "b": 5.163, "c": 10.329}, "sites": [["Nb", "2i", 0.2519, 0, 0], ["Nb", "2j", 0.2495, 0, 0.5], ["Nb", "2r", 0, 0.5, 0.1241], ["Nb", "2r", 0, 0.5, 0.3751], ["Nb", "4v", 0.5, 0.2512, 0.2479], ["Ir", "1f", 0.5, 0.5, 0], ["Pt", "1h", 0.5, 0.5, 0.5], ["Pt", "2q", 0, 0, 0.2506]], "relaxed_in": "r²SCAN", "starting_structure": "a guess, made by putting other elements into another crystal's structure, and relaxing or resizing it with learned potentials"}, "values": {"plasma_frequency_eV": 2.42, "rms_fermi_velocity_1e5_m_per_s": 1.88, "resistivity_times_mean_free_path_1e-16_ohm_m2": 17.9, "lowest_plasma_frequency_eV": 2.23, "highest_plasma_frequency_eV": 2.52, "resistivity_times_mean_free_path_along_best_axis_1e-16_ohm_m2": 16.3, "resistivity_times_mean_free_path_along_worst_axis_1e-16_ohm_m2": 20.8}, "ground_state": {"method": "r²SCAN", "program": "dft", "energy_above_hull_meV_per_atom": 0, "magnetic_order": "none"}, "notes_on_the_results": {"notes": ["The plasma frequency is 2.52 eV along b, 2.49 along a and 2.23 along c, with a root mean square of 2.42. On their own k-mesh, these sums have 1.09 states per eV and atom at the Fermi level.", "The resistivity times λ is 16.3 × 10⁻¹⁶ Ω m² along b, 17.2 along a and 20.8 along c, with a harmonic mean of 17.9."]}, "run_times": {"this_property": ["r²SCAN single point with band energies, 21 runs (16 atoms, 180 k-points): from 20 s (bands at 64 k-points) to 55 s (bands at 790 k-points) on 16 vCPUs (AMD EPYC), summing to 15 min.", "BoltzTraP2, band interpolation and Boltzmann transport, 5 runs (16 atoms, 13 bands): from 4 s (64 irreducible k-points) to 39 s (2,347 irreducible k-points) on 4 vCPUs (AMD EPYC), summing to 65 s.", "BoltzTraP2, band interpolation and Boltzmann transport (16 atoms, 13 bands, 6,318 irreducible k-points): 1.9 min on 32 vCPUs (AMD EPYC).", "Together these used 5.0 vCPU-hours."]}}